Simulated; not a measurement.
{"property": "local vibrational modes of a defect", "host": "α-Al₂O₃", "formula": "Al2O3", "defect": "C on a site of Al paired with F on a site of O", "symbol": "C_Al–F_O", "charge": "0", "space_group_of_the_host": "R-3c", "series": ["Local modes of C on a site of Al paired with another defect, in α-Al₂O₃", "Local modes of C_Al–F_O in α-Al₂O₃, by charge", "Local modes of C_Al–F_O(0) across hosts"], "method": "Every value is calculated by DFT, and not measured, in the plane-wave PAW program VASP 6.6.1, and is in the meta-GGA r²SCAN unless it's under another method's name. The cell has 80 sites, on the lattice of r²SCAN in our DFT code, with one mean-value k-point, a cutoff of 500 eV and the PAW files Al, C_GW_new, F_GW_new and O_GW_new. Each run began with a rough one in PBEsol. The form and spin that it starts from were the lowest at this charge in HSE06, in a search of many sites, shapes and spins in our DFT code, on an earlier build, in which this charge is stable for some Fermi levels. That leaves out states whose carrier spreads into the host's bands. Such a search misses a lower form in about 4% of cases. r²SCAN relaxed that start, and moved each light atom (C#1 and F#2) by ±0.02 Å along three axes. The other force constants began as the perfect supercell's in r²SCAN, with guessed springs for new bonds. Those that a local mode needs were then calculated, by further moves along it, until at least 95% of it lay along calculated moves. That analysis is by our own code. To compare methods, the screened hybrid HSE06 and the GGAs PBEsol and RPBE were each set to relax the defect in that cell, and to move it there along the highest of those modes, up to three (only the highest of a degenerate set), allowing for a small change in their shape. All keep that one lattice. Each method's own would change its values. There is no dispersion term, spin–orbit coupling, temperature or zero-point expansion of the lattice.", "lab_check": "For modes of heavier atoms, r²SCAN passed a check against 45 measured lines in semiconductors, with none in an oxide. It found no mode for one. Its harmonic values of the rest were 2.0% off on average and 9% at worst, and its changes between defects in one host were 8% off, with the right sign in 269 of the 270 that were over 3%. HSE06 was about 2% off, and PBEsol and RPBE 3 to 4% too low. Over both H and heavier atoms, 45 isotope shifts were 4.6% off. Most of the measured lines were read in abstracts, reviews and tables, and no mode in a gap of the host's bands was among them.", "known_error": "In 95 defects in oxides, nitrides and other crystals with wide gaps, a cell of about twice this size changed local modes by 0.5% on average and 2.6% at most, but for one that relaxed otherwise. A 2×2×2 k-mesh changed those of about 120 defects by 0.2% on average and 3% at most. Harder PAW files at 950 eV changed 115 defects' modes by 0.5% on average and 7% at most. Moving every atom changed three defects' by at most 0.2%. A mode near a band's edge can count as local in one cell and not in another, and one can be missed if it's weakly localised, above all in a gap, or if it lies mostly on a displaced neighbour. Under 1,000 cm⁻¹ HSE06's values, which come from its forces, are now and then rough. ", "definitions": "A local mode here lies outside the perfect crystal's phonon bands (over 1% above their top, or in a gap and 2.5% clear of them), and has at least 30% of its kinetic energy on the light atoms and their neighbours. The defect's other atoms may have modes of their own, which are given apart, and only where they were calculated and lie over 2% above the bands. The point group is that of the atoms within about 3 Å of the defect, to 0.05 Å. Modes that it makes degenerate are given as one, at their mean, since the cell's shape and its k-points can split them, and can lower the point group too. Wavenumbers are harmonic unless they're called anharmonic, and are for each element's commonest isotope. Whether a mode shows in infrared absorption or Raman scattering isn't calculated. A light atom's force constants and own wavenumbers are with every other atom held, along its three principal axes, and aren't lines of a spectrum. Its quartiles are those of the wavenumbers among which its kinetic energy along that axis is shared once all atoms move. Inside the host's bands these are rough, since they rest mostly on the perfect crystal's force constants, and are no sharp lines. A small v is a vacancy.", "structure_in_r²SCAN": {"shape": "One C lies between the sites, with 3 O at 1.49 to 1.53 Å and 1 Al at 2.11 Å. One F lies on a 4-fold site of O, with 3 Al at 1.85 to 2.08 Å. A 6-fold site of Al is empty, 1.42 Å from the C and 2.11 Å from the F. Those two atoms are 3.22 Å apart.", "point_group": "C1", "atoms_Å": {"C#1": "0.000 0.000 0.000", "F#2": "-0.798 1.375 -2.799", "O#3": "-1.403 -0.060 -0.499", "O#4": "0.781 -1.189 -0.478", "O#5": "0.650 1.291 -0.488", "Al#6": "-0.008 2.751 -1.853", "Al#7": "-2.466 1.383 -3.649", "Al#8": "0.064 -0.097 -3.987", "Al#9": "0.011 -0.007 2.111", "O#10": "-0.748 -1.318 -2.877"}, "largest_force_left_eV/Å": 0.006}, "electrons_in_r²SCAN": {"net_spin_μB": 0, "least_gap_within_one_spin_at_the_k_point_eV": 5.15, "energies_of_other_net_spins_above_it_unrelaxed_eV": {"2 μB": 5.26}}, "top_of_the_host's_phonon_bands_in_r²SCAN": "877 cm⁻¹, from the force constants of a perfect cell of 190 sites. Those lack the long-range field of the longest longitudinal optical waves, which may lie higher, or in a gap. Without that field a gap among the optical bands can also close, and a mode in it then isn't listed.", "local_modes": [{"r²SCAN_wavenumber_cm⁻¹": 979, "degeneracy": 1, "lies": "12% above the host's phonon bands", "shares_of_its_kinetic_energy": {"C#1": 0.74, "O#3": 0.09, "O#4": 0.07, "O#5": 0.05}, "moves_for_a_longest_of_1": {"C#1": "-0.08 -0.08 -0.99", "O#3": "0.12 0.05 0.26", "O#4": "-0.06 0.09 0.24", "O#5": "0.00 -0.08 0.22", "Al#9": "0.00 0.00 0.10"}, "changes_of_bonds_with_those_moves": {"C#1–O#3": -0.62, "C#1–O#4": -0.51, "C#1–O#5": -0.36, "C#1–Al#9": 1.09}, "direction_of_C#1's_move": "7° from the c axis", "isotopes_in_r²SCAN": [{"change": "¹³C in place of ¹²C at C#1", "wavenumber_cm⁻¹": 951, "shift_cm⁻¹": -28.2}], "by_method_cm⁻¹": {"r²SCAN": 979, "HSE06": 1011, "PBEsol": 944, "RPBE": 949}, "methods'_range_as_%_of_their_mean": 6.9}, {"r²SCAN_wavenumber_cm⁻¹": 892, "degeneracy": 1, "lies": "2% above the host's phonon bands, but so near them that the longest longitudinal optical waves, which the cell lacks, may reach it", "shares_of_its_kinetic_energy": {"C#1": 0.25, "O#10": 0.22, "O#4": 0.04, "O#5": 0.03, "O#3": 0.02}, "moves_for_a_longest_of_1": {"C#1": "0.94 -0.33 -0.10", "O#3": "-0.20 0.06 -0.14", "O#4": "-0.28 0.00 0.22", "O#5": "-0.27 0.13 0.00", "Al#7": "0.02 0.05 -0.05", "Al#8": "0.09 0.00 -0.03", "Al#9": "0.10 -0.05 0.01", "O#10": "-0.64 0.10 0.49"}, "changes_of_bonds_with_those_moves": {"C#1–O#3": 1.07, "C#1–O#4": -0.99, "C#1–O#5": -0.17, "C#1–Al#9": 0.1}, "direction_of_C#1's_move": "84° from the c axis", "isotopes_in_r²SCAN": [{"change": "¹³C in place of ¹²C at C#1", "no_value": "It then mixes with other modes, or no longer counts as local."}, {"change": "¹⁸O in place of ¹⁶O at O#10", "wavenumber_cm⁻¹": 887, "shift_cm⁻¹": -4.9}], "by_method_cm⁻¹": {"r²SCAN": 892, "HSE06": 920, "PBEsol": 882, "RPBE": 883}, "methods'_range_as_%_of_their_mean": 4.3}], "light_atoms_in_r²SCAN": [{"atom": "C#1", "neighbours_Å": {"O#3": 1.49, "O#4": 1.501, "O#5": 1.525, "Al#9": 2.111}, "principal_axes": [{"axis": "0.06 0.06 1.00", "force_constant_eV/Å²": 34.0, "own_wavenumber_cm⁻¹": 878, "quartiles_cm⁻¹": [850, 980, 980]}, {"axis": "0.95 -0.29 -0.04", "force_constant_eV/Å²": 23.5, "own_wavenumber_cm⁻¹": 729, "quartiles_cm⁻¹": [530, 790, 890]}, {"axis": "0.29 0.95 -0.07", "force_constant_eV/Å²": 21.4, "own_wavenumber_cm⁻¹": 697, "quartiles_cm⁻¹": [500, 740, 850]}]}, {"atom": "F#2", "neighbours_Å": {"Al#6": 1.847, "Al#7": 1.872, "Al#8": 2.079}, "principal_axes": [{"axis": "-0.65 -0.42 -0.63", "force_constant_eV/Å²": 15.9, "own_wavenumber_cm⁻¹": 476, "quartiles_cm⁻¹": [410, 490, 510]}, {"axis": "0.55 -0.84 -0.01", "force_constant_eV/Å²": 9.54, "own_wavenumber_cm⁻¹": 370, "quartiles_cm⁻¹": [310, 330, 400]}, {"axis": "0.53 0.35 -0.77", "force_constant_eV/Å²": 6.32, "own_wavenumber_cm⁻¹": 301, "quartiles_cm⁻¹": [250, 290, 300]}]}], "bonds_by_method_Å": {"mean from C#1 to O#3, O#4 and O#5": {"r²SCAN": 1.505, "HSE06": 1.484, "PBEsol": 1.495, "RPBE": 1.507}, "mean from F#2 to Al#6 and Al#7": {"r²SCAN": 1.86, "HSE06": 1.86, "PBEsol": 1.863, "RPBE": 1.865}}, "host_crystal": {"primitive_cell_Å": ["-4.7596 0.0000 0.0000", "2.3798 -4.1219 0.0000", "-2.3798 1.3740 4.3321"], "supercell_matrices": {"80 sites": [[-2, -2, 0], [-2, 0, 0], [0, 0, -2]]}}, "run_times": ["r²SCAN relaxation, force constants and local modes, in VASP, in the small cell (80 atoms): 3,301 s on 16 vCPUs (AMD EPYC).", "HSE06 relaxation and displacements, in VASP, in the small cell (80 atoms): 1,780 s on 16 vCPUs (AMD EPYC).", "PBEsol relaxation and displacements, in VASP, in the small cell (80 atoms): 186 s on 16 vCPUs (AMD EPYC).", "RPBE relaxation and displacements, in VASP, in the small cell (80 atoms): 374 s on 16 vCPUs (AMD EPYC).", "r²SCAN single point at another spin, in VASP, in the small cell (80 atoms): 111 s on 16 vCPUs (AMD EPYC)."]}